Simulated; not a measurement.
{"formula": "Ca5Al3", "space_group": "I4/mcm", "property": "Bader charges", "method": {"name": "r²SCAN, with Bader's analysis of the density", "program": "our DFT code", "known_error": "In our tests on over 100 crystals, our DFT code's and VASP's mean charges of an element differed by 0.01 e in the median, and by about 0.3 e at most, in perchlorates, where our DFT code's match a calculation with all the electrons."}, "notes": ["Sites are numbered by element in the order of the structure's list, and are given only where an element's atoms differ by 0.05 e or more.", "A Bader charge is not an oxidation state: in a salt it's usually smaller, and in an alloy it also counts how the atoms share the space.", "Our own script averages the atoms' charges, and gives any maximum of the density on a bond between two like atoms of a non-metal or metalloid to those atoms.", "Electrons between the atoms, as in an electride, count as an atom's unless the density has a maximum there."], "caution": "The crystal's structure or ground state is in some doubt; see the notes after the results.", "values": {"mean_charges_e": {"Ca": 1.28, "Al": -2.13}, "charges_of_unlike_sites_e": {"Al1": -2.74, "Al2": -1.82}, "mean_basin_volumes_Å3": {"Ca": 18.0, "Al": 53.1}}, "structure": {"cell": {"a": 8.161, "c": 14.972}, "sites": [["Ca", "4c", 0, 0, 0], ["Ca", "16l", 0.1768, 0.6768, 0.1442], ["Al", "4a", 0, 0, 0.25], ["Al", "8h", 0.3897, 0.8897, 0]], "relaxed_in": "r²SCAN", "starting_structure": "a guess, made by putting other elements into another crystal's structure, and relaxing or resizing it with learned potentials"}, "ground_state": {"method": "r²SCAN", "program": "our DFT code", "energy_above_hull_meV_per_atom": 33, "magnetic_order": "ferromagnetic", "kind_of_order_is_decided_in_this_method": false}, "notes_on_the_results": {"notes": ["The remaining notes are on the crystal's structure and ground state.", "The magnetic order is undecided, since no order with opposed spins was tried. DFT often gives a metal weak moments that the real one lacks, so this one's may not be real."]}, "run_times": {"this_property": ["Our DFT code, r²SCAN single point with Bader charges (16 atoms, 200 k-points, spin-polarised): 37 s on 16 vCPUs (AMD EPYC)."]}}